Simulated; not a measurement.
{"formula": "Y8Al3Ge9", "space_group": "C2/m", "property": "plasma frequency and Fermi velocity", "method": {"name": "r²SCAN", "program": "The DFT code and BoltzTraP2 26.3.1", "known_error": "In our tests on 28 metals, its plasma frequencies missed the measured ones by 13% in the median and were mostly too high, most of all in the magnets Fe and FeSn, at 1.7 and 2.6 times the measured."}, "notes": ["BoltzTraP2 interpolated the bands from 3086 irreducible k-points. The sums over the Fermi surface are at 300 K, without spin–orbit coupling. The plasma frequency is Drude's, unscreened. All electrons are taken to have one mean free path λ, which isn't calculated. Correlations that make electrons heavier are left out."], "values": {"plasma_frequency_eV": 3.36, "rms_fermi_velocity_1e5_m_per_s": 4.68, "resistivity_times_mean_free_path_1e-16_ohm_m2": 22.0, "lowest_plasma_frequency_eV": 2.32, "highest_plasma_frequency_eV": 4.14, "resistivity_times_mean_free_path_along_best_axis_1e-16_ohm_m2": 16.0, "resistivity_times_mean_free_path_along_worst_axis_1e-16_ohm_m2": 39.7}, "structure": {"cell": {"a": 10.573, "b": 4.077, "c": 20.211, "beta": 100.1}, "sites": [["Y", "4i", 0.043, 0, 0.177], ["Y", "4i", 0.1948, 0, 0.5702], ["Y", "4i", 0.2808, 0, 0.9285], ["Y", "4i", 0.482, 0, 0.3198], ["Al", "2a", 0, 0, 0], ["Al", "4i", 0.2389, 0, 0.753], ["Ge", "2d", 0, 0.5, 0.5], ["Ge", "4i", 0.0894, 0, 0.4231], ["Ge", "4i", 0.1978, 0, 0.3184], ["Ge", "4i", 0.3311, 0, 0.1773], ["Ge", "4i", 0.4328, 0, 0.0703]], "relaxed_in": "r²SCAN", "starting_structure": "a guess, made by putting other elements into another crystal's structure, and relaxing or resizing it with learned potentials"}, "ground_state": {"method": "r²SCAN", "program": "dft", "energy_above_hull_meV_per_atom": 12, "magnetic_order": "none"}, "notes_on_the_results": {"notes": ["The plasma frequency is 4.14 eV at 5° from [10−1], 3.38 along b and 2.32 at 30° from the normal to the bc plane, with a root mean square of 3.36. On their own k-mesh, these sums have 0.42 states per eV and atom at the Fermi level.", "The resistivity times λ is 16.0 × 10⁻¹⁶ Ω m² at 5° from [10−1], 20.5 along b and 39.7 at 30° from [101], with a harmonic mean of 22.0."]}, "run_times": {"this_property": ["r²SCAN single point with band energies, 11 runs (20 atoms, 120 k-points): from 18 s (bands at 60 k-points) to 2.8 min (bands at 1,129 k-points) on 16 vCPUs, summing to 13 min.", "BoltzTraP2, band interpolation and Boltzmann transport, 5 runs (20 atoms, 11 bands): from 3 s (60 irreducible k-points) to 47 s (3,086 irreducible k-points) on 4 vCPUs (Intel Xeon), summing to 65 s.", "Together these used 3.6 vCPU-hours."]}}